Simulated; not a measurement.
{"property": "local vibrational modes of a defect", "host": "silicon", "formula": "Si", "defect": "an interstitial N paired with an interstitial O", "symbol": "N_i–O_i", "charge": "-1", "space_group_of_the_host": "Fd-3m", "series": ["Local modes of an interstitial O paired with another defect, in silicon", "Local modes of N_i–O_i in silicon, by charge", "Local modes of N_i–O_i(-1) across hosts"], "method": "Every value is calculated by DFT, and not measured, in the plane-wave PAW program VASP 6.6.1, and is in the meta-GGA r²SCAN unless it's under another method's name. The cell has 216 sites, on the lattice of r²SCAN in our DFT code, with one mean-value k-point, a cutoff of 500 eV and the PAW files N_GW_new, O_GW_new and Si. Its charge has a uniform background, and its forces no correction for that. Each run began with a rough one in PBEsol, from neutral atoms, whose mismatch in charge can set off a BRMIX warning there. The form and spin that it starts from were the lowest at this charge in HSE06, in a search of many sites, shapes and spins in our DFT code, on an earlier build, in which this charge is stable for some Fermi levels. That leaves out states whose carrier spreads into the host's bands. Such a search misses a lower form in about 4% of cases. r²SCAN relaxed that start, and moved each light atom (O#2 and N#1) by ±0.02 Å along three axes. The other force constants began as the perfect supercell's in r²SCAN, with guessed springs for new bonds. Those that a local mode needs were then calculated, by further moves along it, until at least 95% of it lay along calculated moves. That analysis is by our own code. To compare methods, r²SCAN, the screened hybrid HSE06 and the GGAs PBEsol and RPBE were each set to relax the defect in a cell of 64 sites with one k-point, and to move it there along the highest of those modes, up to three (only the highest of a degenerate set), allowing for a small change in their shape. All keep that one lattice. Each method's own would change its values. There is no dispersion term, spin–orbit coupling, temperature or zero-point expansion of the lattice.", "lab_check": "For modes of heavier atoms, r²SCAN passed a check against 45 measured lines in semiconductors, with none in an oxide. It found no mode for one. Its harmonic values of the rest were 2.0% off on average and 9% at worst, and its changes between defects in one host were 8% off, with the right sign in 269 of the 270 that were over 3%. HSE06 was about 2% off, and PBEsol and RPBE 3 to 4% too low. Over both H and heavier atoms, 45 isotope shifts were 4.6% off. Most of the measured lines were read in abstracts, reviews and tables, and no mode in a gap of the host's bands was among them.", "known_error": "In four defects in silicon, a 2×2×2 k-mesh changed the local modes in this cell by at most 1.3%. But it changed the two of H beside Pt by 6% and 25%, and H beside Ag didn't converge on it, so a defect with a deep level and a soft bond can be much further off. Harder PAW files at 950 eV changed 115 defects' modes by 0.5% on average and 7% at most. Moving every atom changed three defects' by at most 0.2%. A mode near a band's edge can count as local in one cell and not in another, and one can be missed if it's weakly localised, above all in a gap, or if it lies mostly on a displaced neighbour. Under 1,000 cm⁻¹ HSE06's values, which come from its forces, are now and then rough. ", "definitions": "A local mode here lies outside the perfect crystal's phonon bands (over 1% above their top, or in a gap and 2.5% clear of them), and has at least 30% of its kinetic energy on the light atoms and their neighbours. The defect's other atoms may have modes of their own, which are given apart, and only where they were calculated and lie over 2% above the bands. The point group is that of the atoms within about 3 Å of the defect, to 0.05 Å. Modes that it makes degenerate are given as one, at their mean, since the cell's shape and its k-points can split them, and can lower the point group too. Wavenumbers are harmonic unless they're called anharmonic, and are for each element's commonest isotope. Whether a mode shows in infrared absorption or Raman scattering isn't calculated. A light atom's force constants and own wavenumbers are with every other atom held, along its three principal axes, and aren't lines of a spectrum. Its quartiles are those of the wavenumbers among which its kinetic energy along that axis is shared once all atoms move. Inside the host's bands these are rough, since they rest mostly on the perfect crystal's force constants, and are no sharp lines. A small v is a vacancy.", "notes": ["In the search this charge was stable over less than 0.15 eV of Fermi levels in HSE06 and not stable in r²SCAN, so it may not occur in equilibrium."], "structure_in_r²SCAN": {"shape": "One N lies between the sites, with 3 Si at 1.72 to 1.75 Å. One O lies between the sites, with 2 Si at 1.64 to 1.65 Å. Those two atoms are 2.67 Å apart. Of the host's other atoms, these have drawn apart: Si–Si from 2.36 to 3.12 Å.", "point_group": "Cs", "atoms_Å": {"N#1": "0.000 0.000 0.000", "O#2": "-1.810 1.798 0.798", "Si#3": "-1.151 1.154 -0.554", "Si#4": "-2.911 2.912 1.323", "Si#5": "1.145 -1.143 -0.649", "Si#6": "0.297 -0.271 1.708"}, "largest_force_left_eV/Å": 0.008}, "electrons_in_r²SCAN": {"net_spin_μB": 0, "least_gap_within_one_spin_at_the_k_point_eV": 0.51, "energies_of_other_net_spins_above_it_unrelaxed_with_64_sites_and_one_k_point_eV": {"2 μB": 0.68}}, "top_of_the_host's_phonon_bands_in_r²SCAN": "519 cm⁻¹, from the force constants of a perfect cell of 216 sites.", "local_modes": [{"r²SCAN_wavenumber_cm⁻¹": 1022, "degeneracy": 1, "lies": "97% above the host's phonon bands", "motion": "O#2 moves to and fro between Si#3 and Si#4, lengthening one distance as it shortens the other: an asymmetric stretch.", "shares_of_its_kinetic_energy": {"O#2": 0.76, "Si#3": 0.1, "Si#4": 0.09, "N#1": 0.05}, "moves_for_a_longest_of_1": {"N#1": "0.19 -0.18 0.00", "O#2": "-0.56 0.55 0.62", "Si#3": "0.08 -0.08 -0.24", "Si#4": "0.17 -0.17 -0.09", "Si#5": "-0.04 0.04 0.02"}, "changes_of_bonds_with_those_moves": {"O#2–Si#3": 1.22, "O#2–Si#4": -1.2, "N#1–Si#3": 0.21, "N#1–Si#5": -0.31}, "direction_of_O#2's_move": "3° from a ⟨111⟩ direction", "isotopes_in_r²SCAN": [{"change": "¹⁸O in place of ¹⁶O at O#2", "wavenumber_cm⁻¹": 981, "shift_cm⁻¹": -40.8}, {"change": "¹⁵N in place of ¹⁴N at N#1", "wavenumber_cm⁻¹": 1021, "shift_cm⁻¹": -1.1}], "by_method_with_64_sites_and_one_k_point_cm⁻¹": {"r²SCAN": 1013, "HSE06": 1027, "PBEsol": 974, "RPBE": 972}, "methods'_range_as_%_of_their_mean": 5.6}, {"r²SCAN_wavenumber_cm⁻¹": 962, "degeneracy": 1, "lies": "85% above the host's phonon bands", "shares_of_its_kinetic_energy": {"N#1": 0.77, "Si#3": 0.12, "Si#5": 0.07, "O#2": 0.03}, "moves_for_a_longest_of_1": {"N#1": "0.70 -0.70 0.14", "O#2": "0.08 -0.08 -0.15", "Si#3": "-0.20 0.20 0.00", "Si#5": "-0.14 0.14 0.08", "Si#6": "-0.02 0.02 -0.08"}, "changes_of_bonds_with_those_moves": {"O#2–Si#3": -0.35, "O#2–Si#4": 0.18, "N#1–Si#3": 1.25, "N#1–Si#5": -1.08, "N#1–Si#6": -0.45}, "direction_of_N#1's_move": "8° from a ⟨110⟩ direction", "isotopes_in_r²SCAN": [{"change": "¹⁸O in place of ¹⁶O at O#2", "wavenumber_cm⁻¹": 957, "shift_cm⁻¹": -5.1}, {"change": "¹⁵N in place of ¹⁴N at N#1", "wavenumber_cm⁻¹": 937, "shift_cm⁻¹": -25.3}], "by_method_with_64_sites_and_one_k_point_cm⁻¹": {"r²SCAN": 971, "HSE06": 980, "PBEsol": 948, "RPBE": 943}, "methods'_range_as_%_of_their_mean": 3.9}, {"r²SCAN_wavenumber_cm⁻¹": 789, "degeneracy": 1, "lies": "52% above the host's phonon bands", "motion": "It mainly stretches Si#6–N#1.", "shares_of_its_kinetic_energy": {"N#1": 0.76, "Si#6": 0.18, "Si#5": 0.04}, "moves_for_a_longest_of_1": {"N#1": "0.10 -0.10 -0.99", "O#2": "-0.01 0.02 -0.05", "Si#3": "0.02 -0.02 0.09", "Si#5": "-0.11 0.10 0.08", "Si#6": "0.03 -0.02 0.34"}, "changes_of_bonds_with_those_moves": {"N#1–Si#3": -0.25, "N#1–Si#5": -0.66, "N#1–Si#6": 1.27}, "direction_of_N#1's_move": "8° from a ⟨100⟩ direction", "isotopes_in_r²SCAN": [{"change": "¹⁵N in place of ¹⁴N at N#1", "wavenumber_cm⁻¹": 769, "shift_cm⁻¹": -20.1}, {"change": "³⁰Si in place of ²⁸Si at Si#6", "wavenumber_cm⁻¹": 784, "shift_cm⁻¹": -4.6}], "by_method_with_64_sites_and_one_k_point_cm⁻¹": {"r²SCAN": 789, "HSE06": 798, "PBEsol": 772, "RPBE": 762}, "methods'_range_as_%_of_their_mean": 4.7}, {"r²SCAN_wavenumber_cm⁻¹": 645, "degeneracy": 1, "lies": "24% above the host's phonon bands", "shares_of_its_kinetic_energy": {"Si#3": 0.4, "Si#4": 0.38, "O#2": 0.17, "Si#5": 0.02}, "moves_for_a_longest_of_1": {"N#1": "0.13 -0.14 -0.07", "O#2": "0.42 -0.44 0.63", "Si#3": "0.37 -0.35 -0.86", "Si#4": "-0.65 0.65 0.31", "Si#5": "-0.15 0.15 0.08"}, "changes_of_bonds_with_those_moves": {"O#2–Si#3": 1.17, "O#2–Si#4": 1.35, "N#1–Si#5": -0.43}, "isotopes_in_r²SCAN": [{"change": "¹⁸O in place of ¹⁶O at O#2", "wavenumber_cm⁻¹": 639, "shift_cm⁻¹": -6.2}]}, {"r²SCAN_wavenumber_cm⁻¹": 567, "degeneracy": 1, "lies": "9% above the host's phonon bands", "motion": "It's mostly a motion of other atoms, with under a tenth of its kinetic energy on O#2 and N#1.", "shares_of_its_kinetic_energy": {"Si#3": 0.42, "Si#5": 0.23, "Si#6": 0.21}, "moves_for_a_longest_of_1": {"N#1": "-0.03 0.00 0.08", "O#2": "0.06 -0.06 0.16", "Si#3": "-0.59 0.59 -0.56", "Si#5": "0.47 -0.46 -0.33", "Si#6": "0.07 0.01 0.72"}, "changes_of_bonds_with_those_moves": {"N#1–Si#3": 0.97, "N#1–Si#5": 0.79, "N#1–Si#6": 0.63}}], "light_atoms_in_r²SCAN": [{"atom": "O#2", "neighbours_Å": {"Si#3": 1.636, "Si#4": 1.651}, "angle_between_them_°": 143, "principal_axes": [{"axis": "-0.56 0.55 0.62", "force_constant_eV/Å²": 49.2, "own_wavenumber_cm⁻¹": 915, "quartiles_cm⁻¹": [1020, 1020, 1020]}, {"axis": "0.43 -0.45 0.78", "force_constant_eV/Å²": 7.52, "own_wavenumber_cm⁻¹": 357, "quartiles_cm⁻¹": [200, 240, 350]}, {"axis": "0.71 0.70 0.02", "force_constant_eV/Å²": 2.62, "own_wavenumber_cm⁻¹": 211, "quartiles_cm⁻¹": [130, 220, 240]}]}, {"atom": "N#1", "neighbours_Å": {"Si#3": 1.721, "Si#5": 1.743, "Si#6": 1.755}, "principal_axes": [{"axis": "-0.70 0.70 -0.11", "force_constant_eV/Å²": 39.8, "own_wavenumber_cm⁻¹": 879, "quartiles_cm⁻¹": [960, 960, 960]}, {"axis": "0.07 -0.08 -0.99", "force_constant_eV/Å²": 25.3, "own_wavenumber_cm⁻¹": 701, "quartiles_cm⁻¹": [790, 790, 790]}, {"axis": "0.71 0.71 0.00", "force_constant_eV/Å²": 4.21, "own_wavenumber_cm⁻¹": 286, "quartiles_cm⁻¹": [240, 280, 320]}]}], "bonds_by_method_with_64_sites_and_one_k_point_Å": {"mean from O#2 to Si#3 and Si#4": {"r²SCAN": 1.647, "HSE06": 1.642, "PBEsol": 1.661, "RPBE": 1.664}, "mean from N#1 to Si#3, Si#5 and Si#6": {"r²SCAN": 1.737, "HSE06": 1.736, "PBEsol": 1.745, "RPBE": 1.75}}, "host_crystal": {"primitive_cell_Å": ["0.0000 2.7221 -2.7221", "-2.7221 -2.7221 0.0000", "0.0000 2.7221 2.7221"], "supercell_matrices": {"216 sites": [[-3, -6, -3], [-3, 0, 3], [-3, 0, -3]], "64 sites": [[-2, -4, -2], [-2, 0, 2], [-2, 0, -2]]}}, "run_times": ["r²SCAN relaxation, force constants and local modes, in VASP, in the main cell (218 atoms): 6,682 s on 32 vCPUs (Intel Xeon).", "r²SCAN relaxation and displacements, in VASP, in the small cell (66 atoms): 652 s on 16 vCPUs (AMD EPYC).", "HSE06 relaxation and displacements, in VASP, in the small cell (66 atoms): 805 s on 16 vCPUs (Intel Xeon).", "PBEsol relaxation and displacements, in VASP, in the small cell (66 atoms): 211 s on 16 vCPUs (AMD EPYC).", "RPBE relaxation and displacements, in VASP, in the small cell (66 atoms): 260 s on 16 vCPUs (AMD EPYC).", "r²SCAN single point at another spin, in VASP, in the small cell (66 atoms): 209 s on 16 vCPUs (Intel Xeon)."]}